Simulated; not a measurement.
{"formula": "Tl2Po5", "space_group": "C2/m", "property": "plasma frequency and Fermi velocity", "method": {"name": "r²SCAN+rVV10", "program": "The DFT code and BoltzTraP2 26.3.1", "known_error": "In our tests on 28 metals, its plasma frequencies missed the measured ones by 13% in the median and were mostly too high, most of all in the magnets Fe and FeSn, at 1.7 and 2.6 times the measured."}, "notes": ["BoltzTraP2 interpolated the bands from 632 irreducible k-points. The sums over the Fermi surface are at 300 K, without spin–orbit coupling. The plasma frequency is Drude's, unscreened. All electrons are taken to have one mean free path λ, which isn't calculated. Correlations that make electrons heavier are left out.", "The remaining notes are on the crystal's structure and ground state.", "Nearly all the compounds of Po from which the hull is built are copies of like elements' compounds, so a missing competing phase is likelier than usual."], "values": {"plasma_frequency_eV": 3.68, "rms_fermi_velocity_1e5_m_per_s": 7.12, "resistivity_times_mean_free_path_1e-16_ohm_m2": 28.8, "lowest_plasma_frequency_eV": 2.42, "highest_plasma_frequency_eV": 5.23, "resistivity_times_mean_free_path_along_best_axis_1e-16_ohm_m2": 16.9, "resistivity_times_mean_free_path_along_worst_axis_1e-16_ohm_m2": 48.2}, "structure": {"cell": {"a": 11.466, "b": 8.726, "c": 5.71, "beta": 114.13}, "sites": [["Tl", "4i", 0.283, 0, 0.6163], ["Po", "2a", 0, 0, 0], ["Po", "8j", 0.1089, 0.2695, 0.7779]], "relaxed_in": "r²SCAN+rVV10", "starting_structure": "a guess, made by putting other elements into another crystal's structure, with its cell estimated from like compounds, by learned potentials and a fit to DFT's volumes"}, "ground_state": {"method": "r²SCAN+rVV10", "program": "dft", "energy_above_hull_meV_per_atom": 38, "magnetic_order": "none"}, "notes_on_the_results": {"notes": ["The plasma frequency is 5.23 eV at 29° from [101], 2.74 along b and 2.42 at 11° from [10−1], with a root mean square of 3.68. On their own k-mesh, these sums have 0.38 states per eV and atom at the Fermi level.", "The resistivity times λ is 16.9 × 10⁻¹⁶ Ω m² at 28° from [101], 41.3 along b and 48.2 at 11° from [10−1], with a harmonic mean of 28.8."]}, "run_times": {"this_property": ["r²SCAN+rVV10 single point with band energies, 5 runs (7 atoms, 180 k-points): from 22 s (bands at 89 k-points) to 67 s (bands at 632 k-points) on 16 vCPUs (Intel Xeon), summing to 3.2 min.", "BoltzTraP2, band interpolation and Boltzmann transport, 3 runs (7 atoms, 5 bands): from 7 s (89 irreducible k-points) to 8 s (632 irreducible k-points) on 4 vCPUs (AMD EPYC), summing to 23 s.", "Together these used 53 vCPU-minutes."]}}